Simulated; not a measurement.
{"formula": "Ag4HgSi2S7", "space_group": "Cc", "property": "surface energy and band edges", "of": {"face": "(1 1 -1)", "terminations": ["half a plane of S, with Ag at 0.25 Å beneath it as cut", "half a plane of S, with S at 0.69 Å and Ag at 0.80 Å beneath it as cut"]}, "method": {"name": "r²SCAN on a slab", "program": "dft"}, "notes": ["The cut leaves half of one plane on each side, and a face that ends in a whole plane can have very different values.", "The cut breaks 8.0 Ag–S (2.48 to 2.72 Å), 1.3 Hg–S (2.54 to 2.58 Å) and 0.4 Si–S (2.13 Å) bonds per nm², for the two new faces together.", "The slab's two sides differ, so its energy and stress are their means, and any pair of numbers is in the order of the terminations.", "The slab is bare and stoichiometric. A learned potential (PET-OMat) chose its cut.", "The values leave out spin–orbit coupling.", "The remaining notes are on the crystal's structure and ground state.", "r²SCAN puts Cu's and Ag's filled d levels too high, so such a compound's gap is typically 0.6 to 1.1 eV too narrow, and can close."], "caution": "Some of these results are doubtful; see the notes after them.", "values": {"mean_surface_energy_J_per_m2": null, "ionisation_energy_eV": null, "electron_affinity_eV": null}, "structure": {"cell": {"a": 17.298, "b": 6.697, "c": 10.551, "beta": 92.41}, "sites": [["Ag", "4a", 0, 0.0954, 0], ["Ag", "4a", 0.0646, 0.2739, 0.3649], ["Ag", "4a", 0.2174, 0.3046, 0.0668], ["Ag", "4a", 0.2758, 0.1708, 0.4532], ["Hg", "4a", 0.4316, 0.1592, 0.1908], ["Si", "4a", 0.1395, 0.1824, 0.7101], ["Si", "4a", 0.3482, 0.3282, 0.7813], ["S", "4a", 0.0545, 0.3259, 0.8217], ["S", "4a", 0.1091, 0.1144, 0.1686], ["S", "4a", 0.1616, 0.3414, 0.5456], ["S", "4a", 0.2436, 0.1739, 0.8443], ["S", "4a", 0.316, 0.3674, 0.2509], ["S", "4a", 0.3888, 0.1913, 0.6142], ["S", "4a", 0.4277, 0.2799, 0.9348]], "relaxed_in": "r²SCAN", "starting_structure": "a guess, made by putting other elements into another crystal's structure, and relaxing or resizing it with learned potentials", "slab": {"atoms": 168, "thickness_A": 16.2, "surface_cell": {"a": 12.5, "b": 18.55, "gamma": 76.9}}}, "ground_state": {"method": "r²SCAN", "program": "dft", "energy_above_hull_meV_per_atom": 3, "magnetic_order": "none"}, "notes_on_the_results": {"notes": ["As cut, the slab has an electric field inside, from a polar cut or from charge that passes between its sides, and it wasn't relaxed. Another termination of this face needn't have one. Such a field tilts a slab's levels, and makes its energy depend on its thickness. So its figures are unreliable, and none is given as a value."], "on_the_method": {"known_error": "None applies, since it gives no value."}}, "run_times": {"this_property": ["The learned potential PET-OMat, first guess at the structure, which DFT may not use (28 atoms): 15 s on 4 vCPUs (AMD EPYC).", "The learned potential PET-OMat, screening and relaxations of candidate slabs, 8 runs: from 13 s (at most 128 atoms) to 14 min (at most 128 atoms, 16 faces) on 16 vCPUs (AMD EPYC), summing to 36 min.", "r²SCAN single point, 29 runs: from 13 s (56 atoms, 9 k-points) to 14 min (168 atoms, 27 k-points, cell with vacuum) on 16 vCPUs, summing to 1.7 h.", "r²SCAN single point, 3 runs (28 atoms): from 23 s (18 k-points) to 48 s (24 k-points) on 4 vCPUs (AMD EPYC), summing to 1.7 min.", "r²SCAN single point, 3 runs (252 atoms, cell with vacuum): from 4.1 min (3 k-points) to 15 min (12 k-points) on 32 vCPUs, summing to 33 min.", "r²SCAN relaxation in a fixed cell, 3 runs (cell with vacuum): from 3.7 min (84 atoms, 4 k-points, 13 steps) to 11 min (140 atoms, 9 k-points, 9 steps) on 16 vCPUs (AMD EPYC), summing to 21 min.", "r²SCAN single point with band energies, 2 runs: 14 s (28 atoms, 30 k-points, bands at 1 k-point) and 13 min (140 atoms, 20 k-points, bands at 14 k-points, cell with vacuum) on 16 vCPUs (AMD EPYC).", "r²SCAN single point with band energies (28 atoms, 15 k-points, bands at 1 k-point): 26 s on 4 vCPUs (AMD EPYC).", "HSE06 single point with band energies (28 atoms, 30 k-points, bands at 2 k-points): 74 s on 32 vCPUs (AMD EPYC).", "Together these used 65 vCPU-hours.", "These runs were for 11 cuts of its faces together."]}}